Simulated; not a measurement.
{"formula": "In2S5", "space_group": "Cc", "property": "Bader charges", "method": {"name": "r²SCAN+rVV10, with Bader's analysis of the density", "program": "our DFT code", "known_error": "In our tests on over 100 crystals, our DFT code's and VASP's mean charges of an element differed by 0.01 e in the median, and by about 0.3 e at most, in perchlorates, where our DFT code's match a calculation with all the electrons."}, "notes": ["Sites are numbered by element in the order of the structure's list, and are given only where an element's atoms differ by 0.05 e or more.", "A Bader charge is not an oxidation state: in a salt it's usually smaller, and in an alloy it also counts how the atoms share the space.", "Our own script averages the atoms' charges, and gives any maximum of the density on a bond between two like atoms of a non-metal or metalloid to those atoms.", "The remaining notes are on the crystal's structure and ground state.", "The gap in r²SCAN+rVV10 is typically 20 to 30% too narrow, by our tests."], "caution": "The crystal's structure or ground state is in some doubt; see the notes after the results.", "values": {"mean_charges_e": {"In": 1.33, "S": -0.53}, "charges_of_unlike_sites_e": {"S1": -0.95, "S2": 0.0, "S3": -0.48, "S4": -0.37, "S5": -0.86}, "mean_basin_volumes_Å3": {"In": 17.5, "S": 26.0}}, "structure": {"cell": {"a": 3.98, "b": 14.93, "c": 11.157, "beta": 94.26}, "sites": [["In", "4a", 0, 0.0127, 0], ["In", "4a", 0.0507, 0.3765, 0.7427], ["S", "4a", 0.0512, 0.0199, 0.2612], ["S", "4a", 0.1035, 0.3167, 0.1374], ["S", "4a", 0.3729, 0.3509, 0.9906], ["S", "4a", 0.4358, 0.2819, 0.2788], ["S", "4a", 0.4979, 0.1122, 1.0104]], "relaxed_in": "r²SCAN+rVV10", "starting_structure": "a guess, made by putting other elements into another crystal's structure, and relaxing or resizing it with learned potentials"}, "ground_state": {"method": "r²SCAN+rVV10", "program": "our DFT code", "energy_above_hull_meV_per_atom": 73, "magnetic_order": "none"}, "notes_on_the_results": {"notes": ["The remaining notes are on the crystal's structure and ground state.", "The crystal's strongest bonds, judged by their lengths, formed layers before its relaxation, and now form a three-dimensional network.", "Learned potentials relaxed some other structures of this formula and put them higher, and DFT didn't calculate them, so one may still be lower."]}, "run_times": {"this_property": ["Our DFT code, r²SCAN+rVV10 single point with Bader charges (14 atoms, 135 k-points): 16 s on 16 vCPUs (AMD EPYC)."]}}